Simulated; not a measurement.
{"series": "Adsorption of butyl compounds, BuX, on diamond(100)-(2×1), with one H on each dimer atom", "what_changes": "the head group X", "about": "These values are gathered from the members' own records, and the series may have further members that aren't given here. A pair of members is compared in the methods that have both. The methods disagree on it if two put it in opposite orders, each by more than any stated margin, and it's otherwise too close to tell if one is within that margin. Signs are counted likewise. A percentage is null where the mean size is within the margin. Agreement between methods doesn't show that they're right.", "quantities": [{"quantity": "adsorption energy, in eV", "methods_and_checks": ["Plane-wave PAW DFT, with one adsorbate in a periodic slab's cell. A learned potential proposed the poses, r²SCAN+rVV10 relaxed the best, and the other functionals took its lowest structure, which they relaxed again on metals and left as it was elsewhere, so another form may be lower in them. Each value is for the lowest structure found in which the adsorbate stays whole, counted from the clean slab and the free adsorbate, and is negative for binding. A member that reacted in every start, or in effect in its lowest structure, is missing. Reactions weren't searched for and no barrier was calculated, so a member with no remark on a lower product may be only metastable too. Members can also differ in their cell, as each one's coverage shows, and unlike surfaces in their slab's thickness and in how fully they're ended."], "members": [{"member": "BuNH2", "note": "1.0 per nm²; no bond to the surface; its class is unchecked against measurements", "r²SCAN+rVV10": -0.43, "rev-vdW-DF2": -0.38, "RPBE-D3": -0.43, "HSE06-D3": -0.43, "ωB97M-V": -0.51}, {"member": "BuOH", "note": "1.0 per nm²; no bond to the surface; its class is unchecked against measurements", "r²SCAN+rVV10": -0.41, "rev-vdW-DF2": -0.35, "RPBE-D3": -0.39, "HSE06-D3": -0.4, "ωB97M-V": -0.48}, {"member": "BuSH", "note": "1.0 per nm²; no bond to the surface; its class is unchecked against measurements", "r²SCAN+rVV10": -0.47, "rev-vdW-DF2": -0.42, "RPBE-D3": -0.46, "HSE06-D3": -0.49, "ωB97M-V": -0.56}], "agreement": {"margin": 0.05, "all methods": {"on_each_member's_sign": {"agree": 3, "disagree": 0}, "on_each_pair's_order": {"agree": 1, "disagree": 0, "too_close_to_tell": 2}}, "rev-vdW-DF2 against r²SCAN+rVV10": {"on_each_member's_sign": {"agree": 3, "disagree": 0}, "on_each_pair's_order": {"agree": 1, "disagree": 0, "too_close_to_tell": 2}, "mean_difference": 0.0533, "mean_absolute_difference_as_percent_of_the_mean_size": 12.2, "mean_absolute_difference_in_changes_between_members_as_percent_of_their_mean_size": null}, "RPBE-D3 against r²SCAN+rVV10": {"on_each_member's_sign": {"agree": 3, "disagree": 0}, "on_each_pair's_order": {"agree": 1, "disagree": 0, "too_close_to_tell": 2}, "mean_difference": 0.01, "mean_absolute_difference_as_percent_of_the_mean_size": 2.3, "mean_absolute_difference_in_changes_between_members_as_percent_of_their_mean_size": null}, "HSE06-D3 against r²SCAN+rVV10": {"on_each_member's_sign": {"agree": 3, "disagree": 0}, "on_each_pair's_order": {"agree": 1, "disagree": 0, "too_close_to_tell": 2}, "mean_difference": -0.00333, "mean_absolute_difference_as_percent_of_the_mean_size": 2.3, "mean_absolute_difference_in_changes_between_members_as_percent_of_their_mean_size": null}, "ωB97M-V against r²SCAN+rVV10": {"on_each_member's_sign": {"agree": 3, "disagree": 0}, "on_each_pair's_order": {"agree": 1, "disagree": 0, "too_close_to_tell": 2}, "mean_difference": -0.08, "mean_absolute_difference_as_percent_of_the_mean_size": 18.3, "mean_absolute_difference_in_changes_between_members_as_percent_of_their_mean_size": null}}}]}